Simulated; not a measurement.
{"formula": "FrAt2", "space_group": "C2/m", "property": "orbital make-up of the electronic states", "method": {"name": "r²SCAN+rVV10, with Löwdin's projections of the states", "program": "our DFT code", "known_error": "In our tests on 61 crystals, our DFT code and VASP agreed within 0.05 eV on a centre and 1 point on a share nine times in ten, but another choice of orbitals often changes a share by 10 to 60% of itself, and typically moves a centre by 0.1 eV, or by 0.3 for an early metal's d and 0.7 for a metal's p."}, "notes": ["Our DFT code projects the states on free atoms' orbitals, made orthogonal by Löwdin's method, and our own script averages over energy, so counts and shares are approximate.", "A shell's centre is the mean energy of the middle 80% of its filled states, over all its element's atoms, and its marks are the means around their 10% and 90% points. Its count includes its share of the bonds, so a formally empty shell has one too.", "Energies are from the valence-band top, and states are counted down to −17 eV. A shell may have gaps between its marks, so its centre is a mean and needn't be a level. Weight in a distant band can pull a mark far out, and the centre too.", "The shares of the highest filled and the lowest empty state are means over any states that are degenerate with them. Those within 0.3 eV can differ, since a flatter band nearby can outweigh that state.", "The rest of the states lies in shells that aren't named, such as most elements' outer s, or in no orbital, as between the atoms. Most metals' empty p shells aren't projected on, so their neighbours' counts and shares take in part of that weight.", "These states are calculated without spin–orbit coupling, which would split At 6p, and could mix or swap the make-up of the band edges.", "The remaining notes are on the crystal's structure and ground state.", "Nearly all the compounds of At and Fr from which the hull is built are copies of like elements' compounds, so a missing competing phase is likelier than usual.", "Spin–orbit coupling, left out unless a result names it, is strong in At. In our r²SCAN tests it raised four astatides' formation energies by 0.2 eV per At atom, lowered KAtF₄'s by as much, and narrowed the astatides' gaps by up to 0.9 eV.", "The ground state's two gaps alone don't show whether spin–orbit coupling has inverted the bands.", "The gap in r²SCAN+rVV10 is typically 20 to 30% too narrow, by our tests.", "With spin–orbit coupling a gap in r²SCAN+rVV10 is usually too narrow, unless the bands are inverted, so it needn't be nearer the real one than the gap without."], "values": {"filled_shells": {"At 6p": {"electrons_per_atom": 5.4, "centre_eV": -1.6, "lower_mark_eV": -3.3, "upper_mark_eV": -0.7}}, "shares_within_0.3_eV_of_the_valence_band_top_percent": {"At 6p": 96, "the rest": 4}, "shares_within_0.3_eV_of_the_conduction_band_bottom_percent": {"At 6p": 94, "the rest": 6}, "shares_of_the_highest_filled_state_percent": {"At 6p": 97, "the rest": 3}, "shares_of_the_lowest_empty_state_percent": {"At 6p": 89, "the rest": 11}}, "structure": {"cell": {"a": 10.141, "b": 7.327, "c": 9.897, "beta": 91.73}, "sites": [["Fr", "4i", 0.2352, 0, 0.2619], ["At", "4i", 0.1421, 0, 0.6497], ["At", "4i", 0.3883, 0, 0.889]], "relaxed_in": "r²SCAN+rVV10", "starting_structure": "a guess, made by putting other elements into another crystal's structure, with its cell estimated from like compounds, by learned potentials and a fit to DFT's volumes"}, "ground_state": {"method": "r²SCAN+rVV10", "program": "our DFT code", "energy_above_hull_meV_per_atom": 52, "magnetic_order": "none"}, "notes_on_the_results": {"notes": ["The remaining notes are on the crystal's structure and ground state.", "Another structure of this formula, one built by analogy with a form of CsBr₂, in space group C2/m too but with its atoms arranged differently, lies 16 meV per atom below the crystal."]}, "run_times": {"this_property": ["Our DFT code, r²SCAN+rVV10 single point with density of states (6 atoms, 75 k-points, 600-point k-mesh for the density of states): 61 s on 16 vCPUs (Intel Xeon)."]}}